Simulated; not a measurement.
{"material": "P6₃/mmc MnSb(10-11) on Pnma BaH₂(001)", "family": "metals on semiconductors and insulators", "design": {"substrate": "BaH2", "film": "MnSb", "fit": 1}, "method": "One abrupt interface between two stoichiometric slabs in vacuum, at 0 K, with the film strained to the substrate. Indices are on the axes of each space group's standard setting. Each crystal was relaxed beforehand in r²SCAN+rVV10 in VASP. The learned potential PET-MAD ranked its faces and endings, and with D3 chose the arrangement, and but for magnetic metals and some other magnets set the film's thinning and inner displacements and each slab's far face, which DFT holds as they are. r²SCAN+rVV10 in our DFT code (PAW, 480 eV, dipole correction) relaxed up to 6 Å on each side of the interface, and the same atoms of each slab alone, for up to three pairs of endings. The values are those of the pair with the highest work of separation less the cost of its two cuts, which is the potential's less what the bare slabs gain in DFT. Band edges are those of the unstrained bulk crystals in HSE06, plus any spin–orbit shift, lined up by the atoms' potentials in each slab's middle, and followed to the interface along any field there. The spin–orbit shifts of BaH₂ are from r²SCAN in VASP.", "check_against_measurements": {"summary": "The barriers were compared with published measurements on 249 pairs, whatever face was measured and with a pair's two barriers related by its measured gap, and were 0.45 eV off for electrons and 0.53 for holes (root mean square), with the largest misses on wide gaps. Their differences between two substrates under one metal beat predicting none, though for electrons only narrowly without the gaps of over 5 eV, but those between two metals on one substrate didn't: they were 0.44 eV off against 0.38, though 70% of those measured at 0.2 eV or more had the right sign. The works were compared with those of 62 pairs, mostly from liquid drops on ceramics or glass and then raised by 28% (the median by which the solid metals' calculated surface energies exceed their liquids' measured surface tensions), and were 0.76 J/m² too high on average, most of all on nitrides, SiC and diamond, and their differences were worse than predicting none (1.04 against 0.54 J/m²). The dipole is unchecked. Where two metals' barriers were calculated to differ by 0.65 eV or more, the measured difference was typically a third of that, so a ranking of metals is the calculation's, and may not hold in real contacts. The 25 electron barriers that were calculated at 0.6 eV or less, with 1.5 eV or more for holes, were 0.5 eV too low on average. About a fifth of the library was added after this comparison: most of its magnets, ordered alloys and semimetals, every crystal of over 24 atoms, and those with Pr, Nd or a noble gas. Eleven electron barriers with those metals, seven of them Cr's, were then 0.77 eV off, or 0.43 without Cr on BN, which was 2.2 eV too low. Three more were stopped unfinished.", "properties": {"electron barrier": {"bar": "missed, with an error in a change of substrate of 0.63 eV, against a bar of 0.40 and 1.31 for predicting no change", "least_change_taken_as_resolved": "0.65 eV"}, "hole barrier": {"bar": "missed, with an error in a change of substrate of 0.80 eV, against a bar of 0.40 and 1.71 for predicting no change", "least_change_taken_as_resolved": "0.8 eV"}}, "failed": {"a barrier's change between two metals on one substrate": "an error of 0.44 eV, against a bar of 0.40 and 0.38 for predicting no change", "work of separation": "an error in a change of 1.04 J/m², against a bar of 0.45 and 0.54 for predicting no change"}}, "known_limit": "Against measurements of liquid metals on crystals with a gap, this method's works of separation did worse than predicting no change. They are those of ideal, clean faces, and can be many times the measured ones, above all on diamond, SiC and nitrides.", "warnings": ["r²SCAN often makes a magnetic metal's moments too large, as it may MnSb's.", "Nothing tests how far the two crystals would react in time, or whether this interface could be grown. Other faces, endings or oxygen contents can give very different values."], "caution": "Some of these results are doubtful; see the notes after them.", "substrate": {"formula": "BaH2", "space_group": "Pnma", "lattice_lengths_A": [6.746, 4.127, 7.827], "face": "(001)", "cells_in_the_ending": 1, "outer_planes_before_relaxing": "H, Ba at 0.5 Å, H at 0.9 Å, H at 2.0 Å", "on_the_relaxed_bare_face": "each element's outermost atom lies at a depth of 0.0 Å for H and 0.3 Å for Ba", "hse06_gap_eV": 3.79, "r2scan_rvv10_gap_without_spin_orbit_coupling_eV": 3.29, "spin_orbit_coupling_included": true, "bare_ionisation_energy_eV": 4.51, "bare_electron_affinity_eV": 0.72}, "film": {"formula": "MnSb", "space_group": "P6_3/mmc", "lattice_lengths_A": [4.125, 4.125, 5.763], "face": "(10-11)", "cells_in_the_ending": 1, "outer_planes_before_relaxing": "Mn, MnSb at 1.4 Å, Sb at 1.8 Å", "on_the_relaxed_bare_face": "each element's outermost atom lies at a depth of 0.0 Å for Mn and 0.9 Å for Sb", "note": "The lattice lengths are the unstrained crystal's, and the bare levels the strained film's.", "bare_work_function_eV": 3.51}, "fit": "2 cells of MnSb(10-11) on 2 of BaH₂(001), with [1-210] along [010], in 55.7 Å² and 92 atoms; the film is strained by +0.1% and −0.5% in the plane and +0.2% along its normal", "values": {"electron_barrier_eV": 0.65, "hole_barrier_eV": 3.15, "work_of_separation_J_per_m2": 1.37, "shortest_distance_across_A": 1.9, "interface_dipole_eV": 2.14}, "standard_errors": {}, "definitions": {"electron_barrier_eV": "The substrate's conduction edge less the Fermi level.", "hole_barrier_eV": "The Fermi level less the substrate's valence edge.", "work_of_separation_J_per_m2": "The energy to part the interface into two relaxed slabs, with the film still strained.", "shortest_distance_across_A": "The shortest distance between an atom of the substrate and one of the film.", "interface_dipole_eV": "How far joining raises the film's levels against the substrate's, from where a common vacuum level puts them."}, "search": ["the learned potential PET-MAD, with D3's dispersion, relaxed 32 placings of 2 pairs of endings, and has a work of separation of 2.20 J/m² for this one", "BaH₂ ends, before relaxing and in one cell of its face, in H, Ba at 0.5 Å, H at 0.9 Å, H at 2.0 Å", "MnSb ends, before relaxing and in one cell of its face, in Mn, MnSb at 1.4 Å, Sb at 1.8 Å", "the potential has no spin, and was given V in place of Mn", "in the search, magnetic MnSb kept its bulk's structure throughout"], "other_endings": ["in the same DFT with MnSb ending in MnSb, Sb at 0.5 Å, Mn at 1.8 Å, which ranks 0.55 J/m² behind: electron barrier 2.08 eV, hole barrier 1.72 eV, dipole +1.91 eV and work of separation 0.88 J/m², with a bare work function of 4.70 eV for MnSb and Mn–H nearest across (its joined cell's furthest atom, of H, moved 1.87 Å; less sure, for a rearranged joined cell)"], "bonding": "shortest distance across 1.90 Å (Mn–H, the film's atom first); contacts within 1.17 times their covalent radii and 0.7 Å of both atoms' shortest: Mn–H 7.2 per nm² at 1.90–1.91 Å, Sb–Ba 7.2 per nm² at 3.40–3.97 Å, Mn–Ba 3.6 per nm² at 3.57 Å", "magnetism": ["bulk MnSb is ferromagnetic, with 3.8 µB on Mn and 3.7 µB for each formula unit, which came lowest from 6 collinear starts in VASP's r²SCAN before it was relaxed, by 80 meV for each magnetic atom; longer and non-collinear orders weren't tried, and the real crystal's may differ", "in our DFT code's spheres, which differ from VASP's, its magnetic atoms nearest the interface have 3.5 µB on Mn, against 4.2 µB on Mn at the bare face; inside the slab they have 3.8 µB on Mn", "with spins started as in the bulk, the joined cell has 60.5 µB, and its parts 60.2"], "moments_of_the_structures_atoms_bohr_magnetons": [0.0, -0.0, 0.0, 0.0, -0.0, 0.0, 0.0, 0.0, 0.0, 0.0, 0.0, 0.0, 0.0, 0.0, 0.0, 0.0, 0.0, 0.0, 0.0, 0.0, 0.0, 0.0, 0.0, 0.0, 0.0, 0.01, 0.0, 0.0, 0.02, 0.0, -0.0, -0.0, 0.0, 0.0, -0.0, 0.0, 0.0, 0.0, 0.0, 0.0, 0.0, 0.0, 0.0, 0.0, 0.0, 0.0, 0.0, 0.0, 0.0, 0.0, 0.0, 0.0, 0.0, 0.0, 0.0, 0.01, 0.0, 0.0, 0.02, 0.0, -0.23, 4.0, -0.23, 3.8, -0.19, 3.76, -0.18, 3.75, -0.17, 3.87, -0.14, 3.85, -0.12, 3.91, -0.12, 3.53, -0.23, 4.0, -0.23, 3.8, -0.19, 3.76, -0.18, 3.75, -0.17, 3.87, -0.14, 3.85, -0.12, 3.91, -0.12, 3.53], "structure": {"cell_A": [[4.127, 0.0, 0.0], [0.0, 13.493, 0.0], [0.0, 0.0, 43.2]], "symbols": "H Ba H H Ba H H Ba H H Ba H H Ba H H Ba H H Ba H H Ba H H Ba H H Ba H H Ba H H Ba H H Ba H H Ba H H Ba H H Ba H H Ba H H Ba H H Ba H H Ba H Sb Mn Sb Mn Sb Mn Sb Mn Sb Mn Sb Mn Sb Mn Sb Mn Sb Mn Sb Mn Sb Mn Sb Mn Sb Mn Sb Mn Sb Mn Sb Mn", "substrate_atoms": 60, "positions_from_the_learned_potential_A": [[1.05, 13.3, 6.64], [3.1, 5.08, 6.86], [3.1, 2.51, 7.06], [1.03, 4.31, 8.22], [1.03, 1.73, 8.52], [3.09, 6.5, 9.12], [3.09, 3.17, 10.17], [1.03, 5.12, 10.69], [1.03, 0.97, 11.03], [3.1, 5.76, 12.11], [3.1, 1.62, 12.46], [1.03, 3.57, 12.99], [1.03, 0.2, 14.05], [3.1, 4.99, 14.58], [3.1, 2.39, 14.93], [1.03, 4.36, 16.02], [1.03, 1.75, 16.37], [3.1, 6.55, 16.9], [3.1, 3.17, 17.96], [1.03, 5.13, 18.5], [1.03, 0.98, 18.84], [3.08, 5.76, 19.91], [3.05, 1.6, 20.25], [0.91, 3.59, 20.89], [1.01, 0.13, 21.71], [2.96, 4.99, 22.37], [2.86, 2.44, 22.73], [0.79, 4.97, 24.19], [0.75, 1.58, 24.08], [3.38, 6.62, 24.33], [1.05, 6.55, 6.64], [3.1, 11.82, 6.86], [3.1, 9.26, 7.06], [1.03, 11.06, 8.22], [1.03, 8.48, 8.52], [3.09, 13.24, 9.12], [3.09, 9.92, 10.17], [1.03, 11.87, 10.69], [1.03, 7.72, 11.03], [3.1, 12.51, 12.11], [3.1, 8.37, 12.46], [1.03, 10.32, 12.99], [1.03, 6.95, 14.05], [3.1, 11.74, 14.58], [3.1, 9.14, 14.93], [1.03, 11.1, 16.02], [1.03, 8.5, 16.37], [3.1, 13.29, 16.9], [3.1, 9.92, 17.96], [1.03, 11.87, 18.5], [1.03, 7.73, 18.84], [3.11, 12.51, 19.91], [3.14, 8.35, 20.25], [1.15, 10.33, 20.89], [1.04, 6.87, 21.7], [3.23, 11.73, 22.38], [3.33, 9.18, 22.74], [1.28, 11.72, 24.19], [1.31, 8.32, 24.08], [2.81, 13.37, 24.33], [0.0, 0.72, 36.56], [2.06, 2.56, 36.31], [0.0, 4.4, 36.05], [2.06, 0.12, 34.79], [2.06, 2.59, 33.52], [0.0, 4.43, 33.26], [0.0, 13.02, 33.01], [0.0, 1.99, 31.74], [0.0, 4.46, 30.47], [0.0, 13.05, 30.22], [2.06, 1.4, 29.97], [2.06, 3.87, 28.7], [0.0, 13.08, 27.43], [2.06, 1.43, 27.18], [0.0, 3.27, 26.92], [2.06, 12.49, 25.66], [2.06, 7.46, 36.56], [0.0, 9.31, 36.31], [2.06, 11.15, 36.05], [0.0, 6.87, 34.79], [0.0, 9.34, 33.52], [2.06, 11.18, 33.26], [2.06, 6.27, 33.01], [2.06, 8.74, 31.74], [2.06, 11.21, 30.47], [2.06, 6.3, 30.22], [0.0, 8.15, 29.97], [0.0, 10.61, 28.7], [2.06, 6.33, 27.43], [0.0, 8.18, 27.18], [2.06, 10.02, 26.92], [0.0, 5.74, 25.66]], "relaxed_positions_A": [[1.05, 13.3, 6.64], [3.1, 5.08, 6.86], [3.1, 2.51, 7.06], [1.03, 4.31, 8.22], [1.03, 1.73, 8.52], [3.09, 6.5, 9.12], [3.09, 3.17, 10.17], [1.03, 5.12, 10.69], [1.03, 0.97, 11.03], [3.1, 5.76, 12.11], [3.1, 1.62, 12.46], [1.03, 3.57, 12.99], [1.03, 0.2, 14.05], [3.1, 4.99, 14.58], [3.1, 2.39, 14.93], [1.03, 4.36, 16.02], [1.03, 1.75, 16.37], [3.1, 6.55, 16.9], [3.1, 3.17, 17.96], [1.03, 5.13, 18.5], [1.03, 0.98, 18.84], [3.1, 5.75, 19.92], [3.07, 1.6, 20.29], [0.97, 3.56, 20.84], [1.0, 0.16, 21.77], [3.0, 4.98, 22.35], [2.95, 2.42, 22.8], [0.84, 4.6, 24.1], [0.85, 1.64, 24.2], [3.42, 6.58, 24.35], [1.05, 6.55, 6.64], [3.1, 11.82, 6.86], [3.1, 9.26, 7.06], [1.03, 11.06, 8.22], [1.03, 8.48, 8.52], [3.09, 13.24, 9.12], [3.09, 9.92, 10.17], [1.03, 11.87, 10.69], [1.03, 7.72, 11.03], [3.1, 12.51, 12.11], [3.1, 8.37, 12.46], [1.03, 10.32, 12.99], [1.03, 6.95, 14.05], [3.1, 11.74, 14.58], [3.1, 9.14, 14.93], [1.03, 11.1, 16.02], [1.03, 8.5, 16.37], [3.1, 13.29, 16.9], [3.1, 9.92, 17.96], [1.03, 11.87, 18.5], [1.03, 7.73, 18.84], [3.1, 12.5, 19.91], [3.12, 8.35, 20.29], [1.1, 10.31, 20.84], [1.07, 6.91, 21.77], [3.19, 11.73, 22.35], [3.24, 9.17, 22.8], [1.22, 11.34, 24.1], [1.21, 8.39, 24.19], [2.77, 13.33, 24.35], [0.0, 0.69, 36.72], [2.06, 2.53, 36.47], [0.0, 4.37, 36.21], [2.06, 0.09, 34.95], [2.06, 2.56, 33.68], [0.0, 4.4, 33.42], [0.0, 12.99, 33.17], [0.0, 1.96, 31.9], [-0.02, 4.44, 30.66], [0.01, 13.02, 30.3], [2.06, 1.38, 30.23], [2.0, 3.82, 28.89], [-0.03, 12.96, 27.4], [2.01, 1.31, 27.55], [-0.11, 3.11, 27.1], [2.03, 12.14, 25.64], [2.06, 7.43, 36.72], [0.0, 9.28, 36.47], [2.06, 11.12, 36.21], [0.0, 6.84, 34.95], [0.0, 9.3, 33.68], [2.06, 11.15, 33.42], [2.06, 6.24, 33.17], [2.06, 8.71, 31.9], [2.08, 11.18, 30.66], [2.05, 6.27, 30.3], [0.01, 8.12, 30.23], [0.06, 10.57, 28.89], [2.09, 6.21, 27.41], [0.05, 8.06, 27.55], [2.18, 9.86, 27.1], [0.04, 5.4, 25.64]], "largest_force_eV_per_A": 0.057}, "notes_on_the_results": {"warnings": ["The comparison with measurements had no search of the whole zone, and took every spin–orbit shift from r²SCAN, so it doesn't test how the edges of BaH₂ are found here."]}, "run_times": ["structure search with the learned potential PET-MAD and D3 (92 atoms): 125 s on 16 vCPUs (AMD EPYC).", "r²SCAN+rVV10 potentials and edges of a bulk crystal in our DFT code (12 atoms): 6 s on 16 vCPUs (AMD EPYC).", "HSE06 band edges of a bulk crystal in our DFT code (12 atoms): 14 s on 16 vCPUs (Intel Xeon).", "r²SCAN+rVV10 relaxation of a slab in our DFT code, 5 runs (32 to 92 atoms): 31 to 1,114 s each on 16 vCPUs (AMD EPYC, Intel Xeon).", "r²SCAN+rVV10 single point of a slab in our DFT code, 2 runs (92 atoms): 225 to 270 s each on 60 vCPUs (AMD EPYC, Intel Xeon).", "r²SCAN+rVV10 single point of a slab in our DFT code, 3 runs (32 to 60 atoms): 46 to 126 s each on 16 vCPUs (Intel Xeon).", "r²SCAN+rVV10 single point of a slab in our DFT code, with no result as it stopped with an error, 2 runs: 272 to 430 s each on 16 vCPUs (Intel Xeon).", "HSE06 band edges of BaH₂, at listed points and over the zone, in our DFT code (12 atoms): 13 s on 16 vCPUs (Intel Xeon)."]}